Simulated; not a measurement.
{"formula": "Ta10Ge7", "space_group": "P-31m", "property": "plasma frequency and Fermi velocity", "method": {"name": "r²SCAN", "program": "The DFT code and BoltzTraP2 26.3.1", "known_error": "In our tests on 28 metals, its plasma frequencies missed the measured ones by 13% in the median and were mostly too high, most of all in the magnets Fe and FeSn, at 1.7 and 2.6 times the measured."}, "notes": ["BoltzTraP2 interpolated the bands from 621 irreducible k-points. The sums over the Fermi surface are at 300 K, without spin–orbit coupling. The plasma frequency is Drude's, unscreened. All electrons are taken to have one mean free path λ, which isn't calculated. Correlations that make electrons heavier are left out."], "structure": {"cell": {"a": 7.756, "c": 5.382}, "sites": [["Ta", "2c", "1/3", "2/3", 0], ["Ta", "2d", "1/3", "2/3", 0.5], ["Ta", "6k", 0.2621, 0, 0.2767], ["Ge", "1a", 0, 0, 0], ["Ge", "6k", 0.3925, 0, 0.7551]], "relaxed_in": "r²SCAN", "starting_structure": "a guess, made by putting other elements into another crystal's structure, and relaxing or resizing it with learned potentials"}, "values": {"plasma_frequency_eV": 2.92, "rms_fermi_velocity_1e5_m_per_s": 3.41, "resistivity_times_mean_free_path_1e-16_ohm_m2": 21.1, "lowest_plasma_frequency_eV": 2.9, "highest_plasma_frequency_eV": 2.96, "resistivity_times_mean_free_path_along_best_axis_1e-16_ohm_m2": 20.5, "resistivity_times_mean_free_path_along_worst_axis_1e-16_ohm_m2": 21.4}, "ground_state": {"method": "r²SCAN", "program": "dft", "energy_above_hull_meV_per_atom": 52, "magnetic_order": "none"}, "notes_on_the_results": {"notes": ["The plasma frequency is 2.90 eV in the ab plane and 2.96 along c, with a root mean square of 2.92. On their own k-mesh, these sums have 0.46 states per eV and atom at the Fermi level.", "The resistivity times λ is 21.4 × 10⁻¹⁶ Ω m² in the ab plane and 20.5 along c, with a harmonic mean of 21.1."]}, "run_times": {"this_property": ["r²SCAN single point with band energies, 7 runs (17 atoms, 200 k-points): from 10 s (bands at 44 k-points) to 40 s (bands at 621 k-points) on 16 vCPUs, summing to 3.3 min.", "BoltzTraP2, band interpolation and Boltzmann transport, 4 runs (17 atoms, 8 bands): from 3 s (44 irreducible k-points) to 4 s (621 irreducible k-points) on 4 vCPUs (AMD EPYC), summing to 13 s.", "Together these used 54 vCPU-minutes."]}}